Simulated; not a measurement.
{"material": "R-3m RbTbS₂(0001) on Cmcm InPO₄(010)", "family": "junctions of semiconductors and insulators", "design": {"substrate": "InPO4", "film": "RbTbS2", "fit": 1}, "method": "One abrupt interface between two stoichiometric slabs in vacuum, at 0 K, with the film strained to the substrate. Indices are on the axes of each space group's standard setting. Each crystal was relaxed beforehand in r²SCAN+rVV10 in VASP. The learned potential PET-MAD ranked its faces and endings, and with D3 chose the arrangement, and but for magnetic metals and some other magnets set the film's thinning and inner displacements and each slab's far face, which DFT holds as they are. r²SCAN+rVV10 in our DFT code (PAW, 480 eV, dipole correction) relaxed up to 6 Å on each side of the interface, and the same atoms of each slab alone, for up to three pairs of endings. The values are those of the pair with the highest work of separation less the cost of its two cuts, which is the potential's less what the bare slabs gain in DFT. Band edges are those of the unstrained bulk crystals in HSE06, plus any spin–orbit shift from r²SCAN in VASP, lined up by the atoms' potentials in each slab's middle, and followed to the interface along any field there.", "check_against_measurements": {"summary": "The valence offsets were compared with published measurements on 103 pairs, whatever face was measured, and the conduction offsets on 40, many of them derived from measured gaps. They were 0.91 and 0.93 eV off (root mean square). Half of the valence offsets were within 0.38 eV, but 19 missed by over 1 eV, and the worst by 3.9 eV. Sorted afterwards, those with a face that is said to be made neutral by a partly filled plane, or with a warning of a field, did no better than predicting no change, and those with a gap of over 6 eV were about 1.2 eV off. The work and the dipole are unchecked. About a fifth of the library was added after this comparison: most of its magnets, ordered alloys and semimetals, every crystal of over 24 atoms, and those with Pr, Nd or a noble gas.", "properties": {"valence offset": {"bar": "missed, with a mean error in a change of 0.92 eV, against a bar of 0.35 and 1.76 for predicting no change", "least_change_taken_as_resolved": "0.95 eV"}, "conduction offset": {"bar": "missed, with a mean error in a change of 0.70 eV, against a bar of 0.35 and 1.42 for predicting no change", "least_change_taken_as_resolved": "0.95 eV"}}}, "known_limit": "Where our DFT code holds a lanthanide's 4f shell in the core, it uses pslibrary's PAW files with an added f projector. That projector was set by agreement with VASP, so a repeat in VASP isn't wholly independent.", "warnings": ["The 4f electrons of Tb are held in the core, as for a trivalent atom, by pslibrary's PAW files with an added f projector that was set by agreement with VASP.", "Nothing tests how far the two crystals would react in time, or whether this interface could be grown. Other faces, endings or oxygen contents can give very different values."], "caution": "Some of these results are doubtful; see the notes after them.", "substrate": {"formula": "InPO4", "space_group": "Cmcm", "lattice_lengths_A": [5.329, 7.944, 6.783], "face": "(010)", "cells_in_the_ending": 1, "outer_planes_before_relaxing": "O₂, P at 0.8 Å, In₂O₂ at 1.8 Å, O₂ at 2.2 Å", "on_the_relaxed_bare_face": "each element's outermost atom lies at a depth of 0.0 Å for O, 1.1 Å for P and 2.1 Å for In", "hse06_gap_eV": 4.53, "r2scan_rvv10_gap_without_spin_orbit_coupling_eV": 3.34, "spin_orbit_coupling_included": true, "bare_ionisation_energy_eV": 9.75, "bare_electron_affinity_eV": 5.22}, "film": {"formula": "RbTbS2", "space_group": "R-3m", "lattice_lengths_A": [4.062, 4.062, 22.829], "face": "(0001)", "cells_in_the_ending": 2, "outer_planes_before_relaxing": "Rb, S₂ at 2.3 Å", "on_the_relaxed_bare_face": "each element's outermost atom lies at a depth of 0.0 Å for Rb, 2.1 Å for S and 3.6 Å for Tb", "note": "The lattice lengths are the unstrained crystal's, and the bare levels the strained film's.", "hse06_gap_eV": 3.13, "r2scan_rvv10_gap_without_spin_orbit_coupling_eV": 2.59, "spin_orbit_coupling_included": true, "bare_ionisation_energy_eV": 1.85, "bare_electron_affinity_eV": -1.28}, "fit": "8 cells of RbTbS₂(0001) on 3 of InPO₄(010), with [1-100] along [001], in 108.4 Å² and 276 atoms; the film is strained by −1.6% and −3.6% in the plane and +1.8% along its normal", "values": {"valence_offset_eV": 3.9, "conduction_offset_eV": 2.5, "work_of_separation_J_per_m2": 0.53, "shortest_distance_across_A": 2.83, "interface_dipole_eV": -4.0, "alignment": "staggered (type II), with the lower conduction edge in InPO₄ and the higher valence edge in RbTbS₂"}, "standard_errors": {"valence_offset_eV": 0.06, "conduction_offset_eV": 0.06, "interface_dipole_eV": 0.06}, "definitions": {"valence_offset_eV": "The film's valence edge less the substrate's.", "conduction_offset_eV": "The film's conduction edge less the substrate's.", "work_of_separation_J_per_m2": "The energy to part the interface into two relaxed slabs, with the film still strained.", "shortest_distance_across_A": "The shortest distance between an atom of the substrate and one of the film.", "interface_dipole_eV": "How far joining raises the film's levels against the substrate's, from where a common vacuum level puts them.", "standard_errors": "Rough allowances for tied endings, a field in a slab, charge in r²SCAN's bands or a semimetal's gap on the k-mesh. They aren't statistical, and leave out the method's own error."}, "search": ["the learned potential PET-MAD, with D3's dispersion, relaxed 32 placings, and has a work of separation of 0.82 J/m² for this one", "InPO₄ ends, before relaxing and in one cell of its face, in O₂, P at 0.8 Å, In₂O₂ at 1.8 Å, O₂ at 2.2 Å", "RbTbS₂(0001) is made neutral by a partly filled outer plane, and ends, before relaxing and in 2 cells of its face, in Rb, S₂ at 2.3 Å", "the potential has no spin, and was given Y in place of Tb"], "other_endings": [], "bonding": "shortest distance across 2.83 Å (Rb–O, the film's atom first); contacts within 1.17 times their covalent radii and 0.7 Å of both atoms' shortest: Rb–O 7.4 per nm² at 2.83–3.34 Å", "structure": {"cell_A": [[0.0, 6.783, 0.0], [-15.988, 0.0, 0.0], [0.0, 0.0, 57.6]], "symbols": "O O P O O In In O O P O O O O P O O In In O O P O O O O P O O In In O O P O O O O P O O In In O O P O O O O P O O In In O O P O O O O P O O In In O O P O O O O P O O In In O O P O O O O P O O In In O O P O O O O P O O In In O O P O O O O P O O In In O O P O O O O P O O In In O O P O O O O P O O In In O O P O O O O P O O In In O O P O O O O P O O In In O O P O O O O P O O In In O O P O O Rb S S Tb Tb S S Rb Rb S S Tb Tb S S Rb Rb S S Tb Tb S S Rb Rb S S Tb Tb S S Rb Rb S S Tb Tb S S Rb Rb S S Tb Tb S S Rb Rb S S Tb Tb S S Rb Rb S S Tb Tb S S Rb Rb S S Tb Tb S S Rb Rb S S Tb Tb S S Rb Rb S S Tb Tb S S Rb Rb S S Tb Tb S S Rb", "substrate_atoms": 180, "positions_from_the_learned_potential_A": [[-7.26, 3.79, 6.76], [-7.26, 6.38, 6.75], [-7.77, 5.09, 7.39], [-9.35, 5.08, 7.64], [-6.96, 5.09, 8.76], [-10.93, 3.43, 8.29], [-10.93, 6.75, 8.29], [-6.84, 1.7, 8.5], [-9.46, 1.69, 8.45], [-8.16, 1.69, 9.38], [-8.11, 2.97, 10.18], [-8.11, 0.42, 10.18], [-10.62, 3.78, 10.33], [-10.62, 6.4, 10.33], [-10.65, 5.09, 11.1], [-6.6, 5.09, 12.0], [-9.39, 5.09, 12.0], [-7.99, 3.39, 12.24], [-7.99, 0.0, 12.24], [-9.39, 1.7, 12.47], [-6.6, 1.7, 12.47], [-10.66, 1.7, 13.38], [-10.66, 2.99, 14.17], [-10.66, 0.41, 14.17], [-7.99, 3.8, 14.28], [-7.99, 6.38, 14.28], [-7.99, 5.09, 15.06], [-9.27, 5.09, 15.97], [-6.72, 5.09, 15.97], [-10.66, 3.39, 16.21], [-10.66, 0.0, 16.21], [-6.72, 1.7, 16.44], [-9.27, 1.7, 16.44], [-7.99, 1.7, 17.35], [-7.99, 2.99, 18.14], [-7.99, 0.41, 18.14], [-10.66, 3.8, 18.25], [-10.66, 6.38, 18.25], [-10.66, 5.09, 19.04], [-6.6, 5.09, 19.95], [-9.39, 5.09, 19.95], [-7.99, 3.39, 20.18], [-7.99, 0.0, 20.18], [-9.39, 1.7, 20.42], [-6.6, 1.7, 20.42], [-10.66, 1.74, 21.29], [-10.64, 3.12, 21.93], [-10.65, 0.52, 22.19], [-8.05, 3.88, 22.41], [-8.01, 6.45, 22.26], [-7.93, 5.22, 23.12], [-9.18, 5.28, 24.16], [-6.56, 5.21, 23.93], [-10.29, 3.45, 23.9], [-10.86, 0.14, 24.21], [-6.57, 1.3, 24.24], [-9.13, 1.77, 24.65], [-7.67, 1.67, 25.34], [-7.18, 3.11, 25.67], [-7.7, 0.66, 26.43], [-1.93, 3.79, 6.76], [-1.94, 6.38, 6.75], [-2.44, 5.09, 7.39], [-4.02, 5.08, 7.64], [-1.63, 5.09, 8.76], [-5.6, 3.43, 8.29], [-5.6, 6.75, 8.29], [-1.52, 1.7, 8.5], [-4.13, 1.69, 8.45], [-2.83, 1.69, 9.38], [-2.78, 2.97, 10.18], [-2.78, 0.42, 10.18], [-5.29, 3.78, 10.33], [-5.29, 6.4, 10.33], [-5.32, 5.09, 11.1], [-1.27, 5.09, 12.0], [-4.06, 5.09, 12.0], [-2.66, 3.39, 12.24], [-2.66, 0.0, 12.24], [-4.06, 1.7, 12.47], [-1.27, 1.7, 12.47], [-5.33, 1.7, 13.38], [-5.33, 2.99, 14.17], [-5.33, 0.41, 14.17], [-2.66, 3.8, 14.28], [-2.66, 6.38, 14.28], [-2.66, 5.09, 15.06], [-3.94, 5.09, 15.97], [-1.39, 5.09, 15.97], [-5.33, 3.39, 16.21], [-5.33, 0.0, 16.21], [-1.39, 1.7, 16.44], [-3.94, 1.7, 16.44], [-2.66, 1.7, 17.35], [-2.66, 2.99, 18.14], [-2.66, 0.41, 18.14], [-5.33, 3.8, 18.25], [-5.33, 6.38, 18.25], [-5.33, 5.09, 19.04], [-1.27, 5.09, 19.95], [-4.06, 5.09, 19.95], [-2.66, 3.39, 20.18], [-2.66, 0.0, 20.18], [-4.06, 1.7, 20.42], [-1.27, 1.7, 20.42], [-5.33, 1.66, 21.28], [-5.31, 2.88, 22.18], [-5.33, 0.29, 21.93], [-2.6, 3.69, 22.29], [-2.78, 6.26, 22.34], [-2.59, 4.96, 23.11], [-3.84, 4.91, 24.13], [-1.23, 5.01, 23.92], [-5.53, 3.3, 24.19], [-4.93, 6.74, 23.89], [-1.28, 1.13, 24.25], [-3.81, 1.71, 24.61], [-2.36, 1.54, 25.34], [-1.79, 2.95, 25.7], [-2.53, 0.53, 26.41], [-12.59, 3.79, 6.76], [-12.59, 6.38, 6.75], [-13.1, 5.09, 7.39], [-14.68, 5.08, 7.64], [-12.29, 5.09, 8.76], [-0.27, 3.43, 8.29], [-0.28, 6.75, 8.29], [-12.17, 1.7, 8.5], [-14.79, 1.69, 8.45], [-13.49, 1.69, 9.38], [-13.44, 2.97, 10.18], [-13.44, 0.42, 10.18], [-15.95, 3.78, 10.33], [-15.95, 6.4, 10.33], [-15.98, 5.09, 11.1], [-11.93, 5.09, 12.0], [-14.72, 5.09, 12.0], [-13.32, 3.39, 12.24], [-13.32, 0.0, 12.24], [-14.72, 1.7, 12.47], [-11.93, 1.7, 12.47], [0.0, 1.7, 13.38], [0.0, 2.99, 14.17], [0.0, 0.41, 14.17], [-13.32, 3.8, 14.28], [-13.32, 6.38, 14.28], [-13.32, 5.09, 15.06], [-14.6, 5.09, 15.97], [-12.05, 5.09, 15.97], [0.0, 3.39, 16.21], [0.0, 0.0, 16.21], [-12.05, 1.7, 16.44], [-14.6, 1.7, 16.44], [-13.32, 1.7, 17.35], [-13.32, 2.99, 18.14], [-13.32, 0.41, 18.14], [0.0, 3.8, 18.25], [0.0, 6.38, 18.25], [0.0, 5.09, 19.04], [-11.93, 5.09, 19.95], [-14.72, 5.09, 19.95], [-13.32, 3.39, 20.18], [-13.32, 0.0, 20.18], [-14.72, 1.7, 20.42], [-11.93, 1.7, 20.42], [-0.0, 1.62, 21.29], [-15.95, 2.79, 22.24], [-0.02, 0.21, 21.88], [-13.31, 3.72, 22.26], [-13.42, 6.28, 22.42], [-13.25, 4.93, 23.13], [-14.49, 4.84, 24.16], [-11.88, 4.99, 23.92], [-0.14, 3.12, 24.27], [-15.64, 6.6, 23.83], [-11.93, 2.1, 24.24], [-14.5, 1.54, 24.6], [-13.05, 1.71, 25.32], [-13.19, 2.74, 26.37], [-12.53, 0.28, 25.65], [-5.01, 5.1, 50.85], [-5.01, 0.58, 48.76], [-3.01, 3.97, 48.77], [-5.01, 2.83, 47.27], [-3.01, 6.26, 47.26], [-5.01, 5.11, 45.75], [-3.01, 1.74, 45.74], [-7.0, 4.01, 43.41], [-5.0, 0.62, 43.41], [-3.01, 6.26, 41.06], [-5.0, 2.87, 41.06], [-3.01, 1.75, 39.54], [-5.0, 5.14, 39.54], [-3.01, 4.01, 38.02], [-5.0, 0.62, 38.02], [-5.0, 2.88, 35.67], [-7.0, 6.27, 35.67], [-5.01, 5.16, 33.47], [-2.98, 1.78, 33.46], [-5.0, 0.68, 31.98], [-3.01, 4.04, 31.88], [-5.0, 2.96, 30.44], [-3.07, 6.35, 30.46], [-5.04, 0.85, 28.13], [-9.0, 5.1, 50.85], [-9.0, 0.58, 48.76], [-7.01, 3.97, 48.77], [-9.01, 2.83, 47.27], [-7.01, 6.26, 47.26], [-9.0, 5.11, 45.75], [-7.01, 1.74, 45.74], [-11.0, 4.01, 43.41], [-9.0, 0.62, 43.41], [-7.0, 6.26, 41.06], [-9.0, 2.87, 41.06], [-7.0, 1.75, 39.54], [-9.0, 5.14, 39.54], [-7.0, 4.01, 38.02], [-9.0, 0.62, 38.02], [-9.0, 2.88, 35.67], [-11.0, 6.27, 35.67], [-9.01, 5.18, 33.42], [-7.03, 1.78, 33.46], [-9.01, 0.66, 31.83], [-7.0, 4.04, 31.88], [-8.97, 2.93, 30.39], [-6.94, 6.35, 30.46], [-8.54, 5.16, 28.1], [-13.0, 5.1, 50.85], [-13.0, 0.58, 48.76], [-11.0, 3.97, 48.77], [-13.0, 2.83, 47.27], [-11.01, 6.26, 47.26], [-13.0, 5.11, 45.75], [-11.0, 1.74, 45.74], [-15.0, 4.01, 43.41], [-13.0, 0.62, 43.41], [-11.0, 6.26, 41.06], [-13.0, 2.87, 41.06], [-11.0, 1.75, 39.54], [-13.0, 5.14, 39.54], [-11.0, 4.01, 38.02], [-13.0, 0.62, 38.02], [-13.0, 2.88, 35.67], [-15.0, 6.27, 35.67], [-13.0, 5.17, 33.4], [-11.01, 1.75, 33.4], [-13.0, 0.63, 31.78], [-10.99, 4.02, 31.83], [-13.0, 2.91, 30.41], [-10.96, 6.28, 30.32], [-13.02, 5.07, 28.06], [-1.01, 5.1, 50.85], [-1.01, 0.58, 48.76], [-15.0, 3.97, 48.77], [-1.01, 2.83, 47.27], [-15.0, 6.26, 47.26], [-1.01, 5.11, 45.75], [-15.0, 1.74, 45.74], [-3.01, 4.01, 43.41], [-1.01, 0.62, 43.41], [-15.0, 6.26, 41.06], [-1.01, 2.87, 41.06], [-15.0, 1.75, 39.54], [-1.01, 5.14, 39.54], [-15.0, 4.01, 38.02], [-1.01, 0.62, 38.02], [-1.01, 2.88, 35.67], [-3.01, 6.27, 35.67], [-1.0, 5.18, 33.42], [-14.99, 1.75, 33.4], [-1.0, 0.65, 31.83], [-15.0, 4.02, 31.84], [-1.03, 2.93, 30.41], [-15.03, 6.28, 30.33], [-1.42, 5.15, 28.12]], "relaxed_positions_A": [[-7.26, 3.79, 6.76], [-7.26, 6.38, 6.75], [-7.77, 5.09, 7.39], [-9.35, 5.08, 7.64], [-6.96, 5.09, 8.76], [-10.93, 3.43, 8.29], [-10.93, 6.75, 8.29], [-6.84, 1.7, 8.5], [-9.46, 1.69, 8.45], [-8.16, 1.69, 9.38], [-8.11, 2.97, 10.18], [-8.11, 0.42, 10.18], [-10.62, 3.78, 10.33], [-10.62, 6.4, 10.33], [-10.65, 5.09, 11.1], [-6.6, 5.09, 12.0], [-9.39, 5.09, 12.0], [-7.99, 3.39, 12.24], [-7.99, 0.0, 12.24], [-9.39, 1.7, 12.47], [-6.6, 1.7, 12.47], [-10.66, 1.7, 13.38], [-10.66, 2.99, 14.17], [-10.66, 0.41, 14.17], [-7.99, 3.8, 14.28], [-7.99, 6.38, 14.28], [-7.99, 5.09, 15.06], [-9.27, 5.09, 15.97], [-6.72, 5.09, 15.97], [-10.66, 3.39, 16.21], [-10.66, 0.0, 16.21], [-6.72, 1.7, 16.44], [-9.27, 1.7, 16.44], [-7.99, 1.7, 17.35], [-7.99, 2.99, 18.14], [-7.99, 0.41, 18.14], [-10.66, 3.8, 18.25], [-10.66, 6.38, 18.25], [-10.66, 5.09, 19.04], [-6.6, 5.09, 19.95], [-9.39, 5.09, 19.95], [-7.99, 3.39, 20.18], [-7.99, 0.0, 20.18], [-9.39, 1.7, 20.42], [-6.6, 1.7, 20.42], [-10.66, 1.73, 21.32], [-10.62, 3.1, 21.97], [-10.66, 0.51, 22.21], [-8.03, 3.86, 22.3], [-8.02, 6.43, 22.23], [-7.95, 5.18, 23.07], [-9.19, 5.22, 24.08], [-6.61, 5.17, 23.9], [-10.42, 3.45, 23.98], [-10.86, 0.15, 24.28], [-6.69, 1.34, 24.17], [-9.21, 1.79, 24.73], [-7.72, 1.67, 25.35], [-7.21, 3.09, 25.71], [-7.69, 0.61, 26.39], [-1.93, 3.79, 6.76], [-1.94, 6.38, 6.75], [-2.44, 5.09, 7.39], [-4.02, 5.08, 7.64], [-1.63, 5.09, 8.76], [-5.6, 3.43, 8.29], [-5.6, 6.75, 8.29], [-1.52, 1.7, 8.5], [-4.13, 1.69, 8.45], [-2.83, 1.69, 9.38], [-2.78, 2.97, 10.18], [-2.78, 0.42, 10.18], [-5.29, 3.78, 10.33], [-5.29, 6.4, 10.33], [-5.32, 5.09, 11.1], [-1.27, 5.09, 12.0], [-4.06, 5.09, 12.0], [-2.66, 3.39, 12.24], [-2.66, 0.0, 12.24], [-4.06, 1.7, 12.47], [-1.27, 1.7, 12.47], [-5.33, 1.7, 13.38], [-5.33, 2.99, 14.17], [-5.33, 0.41, 14.17], [-2.66, 3.8, 14.28], [-2.66, 6.38, 14.28], [-2.66, 5.09, 15.06], [-3.94, 5.09, 15.97], [-1.39, 5.09, 15.97], [-5.33, 3.39, 16.21], [-5.33, 0.0, 16.21], [-1.39, 1.7, 16.44], [-3.94, 1.7, 16.44], [-2.66, 1.7, 17.35], [-2.66, 2.99, 18.14], [-2.66, 0.41, 18.14], [-5.33, 3.8, 18.25], [-5.33, 6.38, 18.25], [-5.33, 5.09, 19.04], [-1.27, 5.09, 19.95], [-4.06, 5.09, 19.95], [-2.66, 3.39, 20.18], [-2.66, 0.0, 20.18], [-4.06, 1.7, 20.42], [-1.27, 1.7, 20.42], [-5.33, 1.67, 21.31], [-5.32, 2.91, 22.18], [-5.31, 0.31, 21.98], [-2.63, 3.7, 22.26], [-2.73, 6.27, 22.26], [-2.62, 4.98, 23.07], [-3.87, 4.96, 24.06], [-1.29, 5.01, 23.91], [-5.53, 3.29, 24.23], [-5.08, 6.75, 23.98], [-1.39, 1.17, 24.22], [-3.9, 1.72, 24.67], [-2.43, 1.56, 25.36], [-1.88, 2.97, 25.72], [-2.56, 0.52, 26.41], [-12.59, 3.79, 6.76], [-12.59, 6.38, 6.75], [-13.1, 5.09, 7.39], [-14.68, 5.08, 7.64], [-12.29, 5.09, 8.76], [-0.27, 3.43, 8.29], [-0.28, 6.75, 8.29], [-12.17, 1.7, 8.5], [-14.79, 1.69, 8.45], [-13.49, 1.69, 9.38], [-13.44, 2.97, 10.18], [-13.44, 0.42, 10.18], [-15.95, 3.78, 10.33], [-15.95, 6.4, 10.33], [-15.98, 5.09, 11.1], [-11.93, 5.09, 12.0], [-14.72, 5.09, 12.0], [-13.32, 3.39, 12.24], [-13.32, 0.0, 12.24], [-14.72, 1.7, 12.47], [-11.93, 1.7, 12.47], [0.0, 1.7, 13.38], [0.0, 2.99, 14.17], [0.0, 0.41, 14.17], [-13.32, 3.8, 14.28], [-13.32, 6.38, 14.28], [-13.32, 5.09, 15.06], [-14.6, 5.09, 15.97], [-12.05, 5.09, 15.97], [0.0, 3.39, 16.21], [0.0, 0.0, 16.21], [-12.05, 1.7, 16.44], [-14.6, 1.7, 16.44], [-13.32, 1.7, 17.35], [-13.32, 2.99, 18.14], [-13.32, 0.41, 18.14], [0.0, 3.8, 18.25], [0.0, 6.38, 18.25], [0.0, 5.09, 19.04], [-11.93, 5.09, 19.95], [-14.72, 5.09, 19.95], [-13.32, 3.39, 20.18], [-13.32, 0.0, 20.18], [-14.72, 1.7, 20.42], [-11.93, 1.7, 20.42], [0.0, 1.63, 21.31], [-15.96, 2.82, 22.24], [-0.0, 0.24, 21.92], [-13.32, 3.74, 22.22], [-13.38, 6.3, 22.31], [-13.28, 4.98, 23.07], [-14.52, 4.91, 24.08], [-11.94, 5.03, 23.91], [-0.16, 3.13, 24.31], [-15.77, 6.62, 23.92], [-12.03, 2.08, 24.19], [-14.58, 1.53, 24.62], [-13.11, 1.73, 25.32], [-13.24, 2.82, 26.31], [-12.59, 0.32, 25.7], [-5.02, 5.1, 50.86], [-5.02, 0.58, 48.77], [-3.02, 3.97, 48.78], [-5.02, 2.83, 47.28], [-3.02, 6.25, 47.27], [-5.02, 5.11, 45.76], [-3.02, 1.74, 45.75], [-7.01, 4.01, 43.42], [-5.01, 0.61, 43.42], [-3.01, 6.26, 41.07], [-5.01, 2.87, 41.07], [-3.01, 1.74, 39.55], [-5.01, 5.14, 39.55], [-3.01, 4.01, 38.03], [-5.01, 0.62, 38.03], [-5.01, 2.87, 35.68], [-7.01, 6.27, 35.68], [-5.01, 5.16, 33.39], [-2.98, 1.78, 33.38], [-5.01, 0.67, 31.9], [-3.02, 4.04, 31.81], [-5.01, 2.94, 30.36], [-3.08, 6.34, 30.34], [-5.08, 0.87, 28.01], [-9.01, 5.1, 50.86], [-9.01, 0.58, 48.77], [-7.02, 3.97, 48.78], [-9.02, 2.83, 47.28], [-7.02, 6.25, 47.27], [-9.01, 5.11, 45.76], [-7.02, 1.74, 45.75], [-11.01, 4.01, 43.42], [-9.01, 0.61, 43.42], [-7.01, 6.26, 41.07], [-9.01, 2.87, 41.07], [-7.01, 1.74, 39.55], [-9.01, 5.14, 39.55], [-7.01, 4.01, 38.03], [-9.01, 0.62, 38.03], [-9.01, 2.87, 35.68], [-11.01, 6.27, 35.68], [-9.03, 5.17, 33.34], [-7.05, 1.78, 33.37], [-9.01, 0.66, 31.75], [-7.01, 4.04, 31.81], [-8.98, 2.93, 30.29], [-6.95, 6.33, 30.34], [-8.61, 5.14, 27.94], [-13.01, 5.1, 50.86], [-13.01, 0.58, 48.77], [-11.01, 3.97, 48.78], [-13.01, 2.83, 47.28], [-11.01, 6.25, 47.27], [-13.01, 5.11, 45.76], [-11.01, 1.74, 45.75], [-15.01, 4.01, 43.42], [-13.01, 0.61, 43.42], [-11.01, 6.26, 41.07], [-13.01, 2.87, 41.07], [-11.01, 1.74, 39.55], [-13.01, 5.14, 39.55], [-11.01, 4.01, 38.03], [-13.01, 0.62, 38.03], [-13.01, 2.87, 35.68], [-15.01, 6.27, 35.68], [-13.01, 5.16, 33.31], [-11.02, 1.74, 33.31], [-13.01, 0.63, 31.7], [-11.0, 4.02, 31.76], [-13.01, 2.92, 30.3], [-10.97, 6.28, 30.22], [-13.02, 5.11, 27.95], [-1.02, 5.1, 50.86], [-1.02, 0.58, 48.77], [-15.01, 3.97, 48.78], [-1.02, 2.83, 47.28], [-15.01, 6.25, 47.27], [-1.02, 5.11, 45.76], [-15.01, 1.74, 45.75], [-3.02, 4.01, 43.42], [-1.02, 0.61, 43.42], [-15.0, 6.26, 41.07], [-1.02, 2.87, 41.07], [-15.01, 1.74, 39.55], [-1.02, 5.14, 39.55], [-15.01, 4.01, 38.03], [-1.02, 0.62, 38.03], [-1.02, 2.87, 35.68], [-3.02, 6.27, 35.68], [-1.0, 5.17, 33.34], [-14.99, 1.74, 33.31], [-1.02, 0.65, 31.75], [-15.01, 4.02, 31.76], [-1.05, 2.93, 30.3], [-15.05, 6.28, 30.23], [-1.42, 5.11, 27.97]], "largest_force_eV_per_A": 0.054}, "notes_on_the_results": {"warnings": ["The slab of InPO₄ carries a field, by which its levels are put 0.40 eV lower at the interface than in its middle. The values are less sure for that.", "In the slab of RbTbS₂, the elements' potentials have shifted from the bulk's by amounts that differ by 0.32 eV, and their mean places its edges.", "Alone, the slab of RbTbS₂ has states deep in its gap, as a face that isn't fully reconstructed does. Its bare levels, the dipole and the work may therefore be far from a real surface's, and so may the line-up where the crystals hardly bond.", "The joined cell has rearranged, moving an atom of Rb in RbTbS₂ by 2.5 Å, and another search could end elsewhere.", "Alone, the slab of RbTbS₂ has rearranged, moving an atom of Rb by 2.4 Å, much as in the joined cell. Its bare levels are that slab's, and the work is measured against it."]}, "run_times": ["structure search with the learned potential PET-MAD and D3 (276 atoms): 1,029 s on 16 vCPUs (Intel Xeon).", "r²SCAN+rVV10 potentials and edges of a bulk crystal in our DFT code, 2 runs (4 to 12 atoms): 5 to 8 s each on 16 vCPUs (AMD EPYC).", "HSE06 band edges of a bulk crystal in our DFT code (12 atoms): 18 s on 16 vCPUs (AMD EPYC).", "HSE06 band edges of a bulk crystal in our DFT code (4 atoms): 20 s on 16 vCPUs (AMD EPYC).", "r²SCAN+rVV10 relaxation of a slab in our DFT code, 2 runs (276 atoms): 429 to 3,819 s each on 60 vCPUs (Intel Xeon).", "r²SCAN+rVV10 single point of a slab in our DFT code (276 atoms): 340 s on 60 vCPUs (Intel Xeon).", "r²SCAN+rVV10 relaxation of a slab in our DFT code, 2 runs (96 to 180 atoms): 275 to 314 s each on 16 vCPUs (AMD EPYC, Intel Xeon).", "r²SCAN+rVV10 single point of a slab in our DFT code, 2 runs (96 to 180 atoms): 59 to 175 s each on 16 vCPUs (AMD EPYC)."]}